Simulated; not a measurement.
{"material": "P-3m1 TiS₂(0001) on R3m Ga₃PO₇(11-20)", "family": "junctions of semiconductors and insulators", "design": {"substrate": "Ga3PO7", "film": "TiS2", "fit": 1}, "method": "One abrupt interface between two stoichiometric slabs in vacuum, at 0 K, with the film strained to the substrate. Indices are on the axes of each space group's standard setting. Each crystal was relaxed beforehand in r²SCAN+rVV10 in VASP. The learned potential PET-MAD ranked its faces and endings, and with D3 chose the arrangement, and but for magnetic metals and some other magnets set the film's thinning and inner displacements and each slab's far face, which DFT holds as they are. r²SCAN+rVV10 in our DFT code (PAW, 480 eV, dipole correction) relaxed up to 6 Å on each side of the interface, and the same atoms of each slab alone, for up to three pairs of endings. The values are those of the pair with the highest work of separation less the cost of its two cuts, which is the potential's less what the bare slabs gain in DFT. That pair's bare substrate is then looked up in a table, made once beforehand, of the slabs that this library's calculations relaxed for the same cut of that face. The lowest in the same cell and on the same k-mesh is taken, unless one on another mesh, or in a smaller cell that tiles this one, is clearly lower. Any with more paired anions is passed over. The table's slab is run as it stands, in this cell and on this k-mesh, and here it's 0.51 J/m² lower than the search's own. So the work of separation, the substrate's bare levels and the dipole are that slab's. The bare film is the search's own, and may not be its lowest. The film is then joined to that slab again, as it is wherever under 0.5 J/m² of work is left. On that build the new cell ends 0.33 J/m² below the first, so it's reported, and its positions from the learned potential are that placing's. The single points of both bare slabs are then that build's too, as are the bulk runs that line the slabs up. HSE06's edges are from an earlier build, and keep the places that they have there against the middle of r²SCAN+rVV10's gap. Band edges are those of the unstrained bulk crystals in HSE06, plus any spin–orbit shift, lined up by the atoms' potentials in each slab's middle, and followed to the interface along any field there. The spin–orbit shifts of Ga₃PO₇ are from r²SCAN in VASP.", "check_against_measurements": {"summary": "The valence offsets were compared with published measurements on 103 pairs, whatever face was measured, and the conduction offsets on 40, many of them derived from measured gaps. They were 0.91 and 0.93 eV off (root mean square). Half of the valence offsets were within 0.38 eV, but 19 missed by over 1 eV, and the worst by 3.9 eV. Sorted afterwards, those with a face that is said to be made neutral by a partly filled plane, or with a warning of a field, did no better than predicting no change, and those with a gap of over 6 eV were about 1.2 eV off. The work and the dipole are unchecked. About a fifth of the library was added after this comparison: most of its magnets, ordered alloys and semimetals, every crystal of over 24 atoms, and those with Pr, Nd or a noble gas.", "properties": {"valence offset": {"bar": "missed, with a mean error in a change of 0.92 eV, against a bar of 0.35 and 1.76 for predicting no change", "least_change_taken_as_resolved": "0.95 eV"}, "conduction offset": {"bar": "missed, with a mean error in a change of 0.70 eV, against a bar of 0.35 and 1.42 for predicting no change", "least_change_taken_as_resolved": "0.95 eV"}}}, "warnings": ["Nothing tests how far the two crystals would react in time, or whether this interface could be grown. Other faces, endings or oxygen contents can give very different values."], "caution": "Some of these results are doubtful; see the notes after them.", "substrate": {"formula": "Ga3PO7", "space_group": "R3m", "lattice_lengths_A": [7.89, 7.89, 6.735], "face": "(11-20)", "cells_in_the_ending": 1, "outer_planes_before_relaxing": "GaO₂, GaPO₃ at 1.5 Å, GaO₂ at 3.0 Å", "on_the_relaxed_bare_face": "each element's outermost atom lies at a depth of 0.0 Å for O, 0.4 Å for Ga and 1.7 Å for P", "hse06_gap_eV": 5.47, "r2scan_rvv10_gap_without_spin_orbit_coupling_eV": 4.2, "spin_orbit_coupling_included": true, "bare_ionisation_energy_eV": 8.52, "bare_electron_affinity_eV": 3.05}, "film": {"formula": "TiS2", "space_group": "P-3m1", "lattice_lengths_A": [3.412, 3.412, 5.724], "face": "(0001)", "cells_in_the_ending": 1, "outer_planes_before_relaxing": "S, Ti at 1.4 Å, S at 2.8 Å", "on_the_relaxed_bare_face": "each element's outermost atom lies at a depth of 0.0 Å for S and 1.4 Å for Ti", "note": "The lattice lengths are the unstrained crystal's, and the bare levels the strained film's.", "hse06_gap_eV": 0.61, "r2scan_rvv10_gap_without_spin_orbit_coupling_eV": 0.13, "spin_orbit_coupling_included": false, "bare_ionisation_energy_eV": 6.3, "bare_electron_affinity_eV": 5.68}, "fit": "6 cells of TiS₂(0001) on 2 of Ga₃PO₇(11-20), with [11-20] along [0001], in 61.4 Å² and 182 atoms; the film is strained by +4.5% and −3.0% in the plane and −0.3% along its normal", "values": {"valence_offset_eV": 1.28, "conduction_offset_eV": -3.58, "work_of_separation_J_per_m2": 0.38, "shortest_distance_across_A": 2.52, "interface_dipole_eV": -0.94, "alignment": "straddling (type I), with the lower conduction edge in TiS₂ and the higher valence edge in TiS₂"}, "standard_errors": {}, "definitions": {"valence_offset_eV": "The film's valence edge less the substrate's.", "conduction_offset_eV": "The film's conduction edge less the substrate's.", "work_of_separation_J_per_m2": "The energy to part the interface into two relaxed slabs, with the film still strained.", "shortest_distance_across_A": "The shortest distance between an atom of the substrate and one of the film.", "interface_dipole_eV": "How far joining raises the film's levels against the substrate's, from where a common vacuum level puts them."}, "search": ["the learned potential PET-MAD, with D3's dispersion, relaxed 32 placings of 2 pairs of endings, and has a work of separation of 0.68 J/m² for the first joined cell, against its own bare slabs", "Ga₃PO₇ ends, before relaxing and in one cell of its face, in GaO₂, GaPO₃ at 1.5 Å, GaO₂ at 3.0 Å", "TiS₂ ends, before relaxing and in one cell of its face, in S, Ti at 1.4 Å, S at 2.8 Å"], "other_endings": ["with Ga₃PO₇ ending in Ga, O₂ at 1.0 Å, GaPO₃ at 2.4 Å, the search's own cells rank 0.22 J/m² behind in the same DFT, and that pair was taken no further"], "bonding": "shortest distance across 2.52 Å (S–Ga, the film's atom first); contacts within 1.17 times their covalent radii and 0.7 Å of both atoms' shortest: S–Ga 1.6 per nm² at 2.52 Å", "structure": {"cell_A": [[2.977, 6.041, 0.0], [-7.18, 6.041, 0.0], [0.0, 0.0, 56.0]], "symbols": "Ga O O Ga P O O O O O Ga Ga O O Ga P O O O O O Ga Ga O O Ga P O O O O O Ga Ga O O Ga P O O O O O Ga Ga O O Ga P O O O O O Ga Ga O O Ga P O O O O O Ga Ga O O Ga P O O O O O Ga Ga O O Ga P O O O O O Ga Ga O O Ga P O O O O O Ga Ga O O Ga P O O O O O Ga S Ti S S Ti S S Ti S S Ti S S Ti S S Ti S S Ti S S Ti S S Ti S S Ti S S Ti S S Ti S S Ti S S Ti S S Ti S S Ti S S Ti S S Ti S S Ti S S Ti S S Ti S S Ti S S Ti S S Ti S", "substrate_atoms": 110, "positions_from_the_learned_potential_A": [[-3.1, 6.85, 7.81], [-1.83, 5.59, 7.34], [-4.65, 8.21, 7.66], [-0.6, 5.2, 8.66], [-5.75, 8.66, 8.67], [0.35, 1.51, 8.96], [-4.12, 6.18, 9.18], [0.58, 3.77, 8.1], [-5.17, 8.91, 10.06], [-1.54, 5.07, 10.35], [-2.86, 6.41, 10.57], [-3.96, 9.5, 11.34], [-0.62, 2.02, 11.43], [1.08, 5.5, 11.7], [0.55, 2.24, 12.9], [0.17, 5.5, 12.9], [-0.52, 4.09, 12.9], [-5.01, 9.2, 12.9], [-6.04, 6.51, 12.9], [1.0, 5.54, 14.17], [-0.58, 2.01, 14.4], [-3.95, 9.46, 14.44], [-2.9, 6.44, 15.31], [-1.64, 5.03, 15.35], [-5.13, 8.56, 15.58], [-0.51, 5.26, 16.85], [-5.96, 8.52, 16.85], [-6.65, 7.11, 16.85], [-3.96, 6.18, 16.85], [0.09, 3.49, 16.85], [-5.13, 8.56, 18.11], [-1.64, 5.03, 18.35], [-2.9, 6.44, 18.39], [-3.95, 9.46, 19.25], [-0.58, 2.01, 19.29], [1.0, 5.54, 19.53], [0.55, 2.24, 20.79], [0.17, 5.5, 20.79], [-0.52, 4.09, 20.79], [-5.01, 9.2, 20.79], [-6.04, 6.51, 20.79], [0.94, 5.56, 22.1], [-0.64, 1.93, 22.18], [-3.91, 9.44, 22.32], [-2.96, 6.48, 23.25], [-1.79, 5.01, 23.26], [-4.89, 8.4, 23.56], [-0.52, 5.27, 24.61], [1.11, 2.51, 24.53], [0.52, 1.1, 24.64], [-3.89, 5.93, 24.87], [0.08, 3.52, 24.05], [-5.57, 9.05, 25.92], [-1.22, 4.94, 26.27], [-2.89, 4.74, 25.85], [1.98, 6.85, 7.81], [-3.94, 11.63, 7.34], [-2.55, 2.17, 7.66], [-5.68, 5.2, 8.66], [-0.67, 8.66, 8.67], [-1.75, 7.55, 8.96], [0.96, 6.18, 9.18], [-1.52, 9.81, 8.1], [-3.07, 2.86, 10.06], [-3.64, 11.11, 10.35], [2.22, 6.41, 10.57], [-1.86, 3.46, 11.34], [-2.73, 8.06, 11.43], [-4.0, 5.5, 11.7], [-1.56, 8.28, 12.9], [-4.91, 5.5, 12.9], [-2.63, 10.13, 12.9], [-2.91, 3.16, 12.9], [-0.96, 6.51, 12.9], [-4.07, 5.54, 14.17], [-2.69, 8.05, 14.4], [-1.84, 3.42, 14.44], [2.18, 6.44, 15.31], [-3.74, 11.07, 15.35], [-0.05, 8.56, 15.58], [-5.58, 5.26, 16.85], [-0.88, 8.52, 16.85], [-1.57, 7.11, 16.85], [1.12, 6.18, 16.85], [-2.01, 9.53, 16.85], [-0.05, 8.56, 18.11], [-3.74, 11.07, 18.35], [2.18, 6.44, 18.39], [-1.84, 3.42, 19.25], [-2.69, 8.05, 19.29], [-4.07, 5.54, 19.53], [-1.56, 8.28, 20.79], [-4.91, 5.5, 20.79], [-2.63, 10.13, 20.79], [-2.91, 3.16, 20.79], [-0.96, 6.51, 20.79], [-4.14, 5.56, 22.1], [-2.74, 7.97, 22.18], [-1.81, 3.39, 22.32], [2.12, 6.48, 23.25], [-3.89, 11.05, 23.26], [-2.79, 2.36, 23.56], [-5.6, 5.27, 24.61], [-0.99, 8.55, 24.53], [-1.58, 7.14, 24.64], [1.18, 5.93, 24.87], [-2.02, 9.56, 24.05], [-3.47, 3.01, 25.92], [-3.32, 10.98, 26.27], [2.19, 4.74, 25.85], [-5.51, 6.31, 48.66], [-4.19, 11.33, 47.27], [-2.45, 10.31, 45.87], [-5.62, 6.25, 42.97], [-4.29, 11.27, 41.57], [-2.55, 10.25, 40.18], [-5.62, 6.25, 37.26], [-4.29, 11.27, 35.87], [-2.55, 10.25, 34.47], [-5.72, 6.19, 31.56], [-4.38, 11.21, 30.17], [-2.66, 10.19, 28.77], [-3.62, 3.28, 48.66], [-2.29, 8.31, 47.27], [-0.55, 7.28, 45.87], [-3.72, 3.23, 42.97], [-2.39, 8.25, 41.57], [-0.65, 7.23, 40.18], [-3.72, 3.23, 37.26], [-2.39, 8.25, 35.87], [-0.65, 7.23, 34.47], [-0.85, 9.21, 31.57], [-2.49, 8.19, 30.17], [-0.77, 7.17, 28.77], [1.26, 6.31, 48.66], [-0.39, 5.29, 47.27], [1.34, 4.26, 45.87], [1.15, 6.25, 42.97], [-0.5, 5.23, 41.57], [1.25, 4.21, 40.18], [1.15, 6.25, 37.26], [-0.5, 5.23, 35.87], [1.25, 4.21, 34.47], [1.05, 6.19, 31.56], [-0.6, 5.17, 30.17], [1.13, 4.15, 28.77], [-4.03, 9.33, 48.66], [-5.68, 8.31, 47.27], [-3.94, 7.28, 45.87], [-4.13, 9.27, 42.97], [-5.78, 8.25, 41.57], [-4.04, 7.23, 40.18], [-4.13, 9.27, 37.26], [-5.78, 8.25, 35.87], [-4.04, 7.23, 34.47], [-4.24, 9.21, 31.57], [-5.87, 8.19, 30.16], [-4.15, 7.17, 28.77], [-2.13, 6.31, 48.66], [-3.78, 5.29, 47.27], [-2.04, 4.26, 45.87], [-2.23, 6.25, 42.97], [-3.88, 5.23, 41.57], [-2.14, 4.21, 40.18], [-2.23, 6.25, 37.26], [-3.88, 5.23, 35.87], [-2.14, 4.21, 34.47], [-2.34, 6.19, 31.57], [-3.98, 5.17, 30.17], [-2.25, 4.15, 28.77], [-0.23, 3.28, 48.66], [-1.88, 2.27, 47.27], [-0.14, 1.24, 45.87], [-0.34, 3.23, 42.97], [-1.99, 2.21, 41.57], [-0.24, 1.19, 40.18], [-0.34, 3.23, 37.26], [-1.99, 2.21, 35.87], [-0.24, 1.19, 34.47], [-0.44, 3.17, 31.56], [-2.08, 2.14, 30.17], [-0.36, 1.13, 28.77]], "relaxed_positions_A": [[-3.1, 6.85, 7.81], [-1.83, 5.59, 7.34], [-4.65, 8.21, 7.66], [-0.6, 5.2, 8.66], [-5.75, 8.66, 8.67], [0.35, 1.51, 8.96], [-4.12, 6.18, 9.18], [0.58, 3.77, 8.1], [-5.17, 8.91, 10.06], [-1.54, 5.07, 10.35], [-2.86, 6.41, 10.57], [-3.96, 9.5, 11.34], [-0.62, 2.02, 11.43], [1.08, 5.5, 11.7], [0.55, 2.24, 12.9], [0.17, 5.5, 12.9], [-0.52, 4.09, 12.9], [-5.01, 9.2, 12.9], [-6.04, 6.51, 12.9], [1.0, 5.54, 14.17], [-0.58, 2.01, 14.4], [-3.95, 9.46, 14.44], [-2.9, 6.44, 15.31], [-1.64, 5.03, 15.35], [-5.13, 8.56, 15.58], [-0.51, 5.26, 16.85], [-5.96, 8.52, 16.85], [-6.65, 7.11, 16.85], [-3.96, 6.18, 16.85], [0.09, 3.49, 16.85], [-5.13, 8.56, 18.11], [-1.64, 5.03, 18.35], [-2.9, 6.44, 18.39], [-3.95, 9.46, 19.25], [-0.58, 2.01, 19.29], [1.0, 5.54, 19.53], [0.55, 2.24, 20.79], [0.17, 5.5, 20.79], [-0.52, 4.09, 20.79], [-5.01, 9.2, 20.79], [-6.04, 6.51, 20.79], [0.92, 5.56, 22.12], [-0.66, 1.9, 22.17], [-3.89, 9.42, 22.32], [-2.99, 6.48, 23.27], [-1.8, 5.0, 23.24], [-4.83, 8.32, 23.53], [-0.46, 5.26, 24.49], [1.17, 2.48, 24.5], [0.53, 1.09, 24.62], [-3.92, 5.86, 24.9], [0.18, 3.51, 23.98], [-5.51, 9.0, 25.89], [-1.12, 4.86, 26.16], [-2.84, 4.71, 25.86], [1.98, 6.85, 7.81], [-3.94, 11.63, 7.34], [-2.55, 2.17, 7.66], [-5.68, 5.2, 8.66], [-0.67, 8.66, 8.67], [-1.75, 7.55, 8.96], [0.96, 6.18, 9.18], [-1.52, 9.81, 8.1], [-3.07, 2.86, 10.06], [-3.64, 11.11, 10.35], [2.22, 6.41, 10.57], [-1.86, 3.46, 11.34], [-2.73, 8.06, 11.43], [-4.0, 5.5, 11.7], [-1.56, 8.28, 12.9], [-4.91, 5.5, 12.9], [-2.63, 10.13, 12.9], [-2.91, 3.16, 12.9], [-0.96, 6.51, 12.9], [-4.07, 5.54, 14.17], [-2.69, 8.05, 14.4], [-1.84, 3.42, 14.44], [2.18, 6.44, 15.31], [-3.74, 11.07, 15.35], [-0.05, 8.56, 15.58], [-5.58, 5.26, 16.85], [-0.88, 8.52, 16.85], [-1.57, 7.11, 16.85], [1.12, 6.18, 16.85], [-2.01, 9.53, 16.85], [-0.05, 8.56, 18.11], [-3.74, 11.07, 18.35], [2.18, 6.44, 18.39], [-1.84, 3.42, 19.25], [-2.69, 8.05, 19.29], [-4.07, 5.54, 19.53], [-1.56, 8.28, 20.79], [-4.91, 5.5, 20.79], [-2.63, 10.13, 20.79], [-2.91, 3.16, 20.79], [-0.96, 6.51, 20.79], [-4.13, 5.55, 22.1], [-2.71, 7.96, 22.19], [-1.82, 3.37, 22.32], [2.15, 6.46, 23.26], [-3.86, 11.04, 23.23], [-2.85, 2.38, 23.55], [-5.67, 5.24, 24.67], [-1.02, 8.53, 24.56], [-1.6, 7.11, 24.66], [1.2, 5.92, 24.9], [-2.1, 9.51, 24.17], [-3.44, 2.97, 25.94], [-3.45, 11.05, 26.32], [1.98, 4.76, 26.16], [-5.5, 6.43, 48.52], [-4.18, 11.46, 47.12], [-2.44, 10.43, 45.73], [-5.61, 6.37, 42.83], [-4.28, 11.4, 41.43], [-2.54, 10.38, 40.04], [-5.61, 6.37, 37.12], [-4.28, 11.4, 35.73], [-2.54, 10.38, 34.33], [-5.71, 6.38, 31.39], [-4.39, 11.31, 30.05], [-2.63, 10.31, 28.67], [-3.61, 3.41, 48.52], [-2.28, 8.44, 47.12], [-0.54, 7.41, 45.73], [-3.71, 3.35, 42.83], [-2.38, 8.38, 41.43], [-0.64, 7.36, 40.04], [-3.71, 3.35, 37.12], [-2.38, 8.38, 35.73], [-0.64, 7.36, 34.33], [-0.84, 9.33, 31.44], [-2.44, 8.34, 30.0], [-0.77, 7.31, 28.6], [1.27, 6.43, 48.52], [-0.38, 5.42, 47.12], [1.35, 4.39, 45.73], [1.16, 6.37, 42.83], [-0.49, 5.36, 41.43], [1.25, 4.34, 40.04], [1.16, 6.37, 37.12], [-0.49, 5.36, 35.73], [1.25, 4.34, 34.33], [1.07, 6.32, 31.4], [-0.65, 5.41, 30.03], [1.18, 4.41, 28.51], [-4.02, 9.45, 48.52], [-5.67, 8.44, 47.12], [-3.93, 7.41, 45.73], [-4.12, 9.4, 42.83], [-5.77, 8.38, 41.43], [-4.03, 7.36, 40.04], [-4.12, 9.4, 37.12], [-5.77, 8.38, 35.73], [-4.03, 7.36, 34.33], [-4.26, 9.35, 31.37], [-5.84, 8.24, 29.91], [-4.12, 7.28, 28.59], [-2.12, 6.43, 48.52], [-3.77, 5.42, 47.12], [-2.03, 4.39, 45.73], [-2.23, 6.37, 42.83], [-3.87, 5.36, 41.43], [-2.13, 4.34, 40.04], [-2.23, 6.37, 37.12], [-3.87, 5.36, 35.73], [-2.13, 4.34, 34.33], [-2.32, 6.33, 31.44], [-4.02, 5.28, 30.04], [-2.27, 4.3, 28.65], [-0.22, 3.41, 48.52], [-1.87, 2.4, 47.12], [-0.14, 1.37, 45.73], [-0.33, 3.35, 42.83], [-1.98, 2.33, 41.43], [-0.23, 1.32, 40.04], [-0.33, 3.35, 37.12], [-1.98, 2.33, 35.73], [-0.23, 1.32, 34.33], [-0.4, 3.32, 31.33], [-2.02, 2.31, 29.99], [-0.35, 1.3, 28.57]], "largest_force_eV_per_A": 0.061}, "notes_on_the_results": {"warnings": ["The slab of Ga₃PO₇ carries a field, by which its levels are put 0.17 eV higher at the interface than in its middle. The values are less sure for that.", "The joined cell has rearranged, moving an atom of Ga in Ga₃PO₇ by 1.8 Å, and another search could end elsewhere.", "Alone, the slab of Ga₃PO₇ has rearranged, moving an atom of Ga by 1.8 Å, much as in the joined cell. Its bare levels are that slab's, and the work is measured against it.", "The comparison with measurements had each search's own bare slabs and joined cell, so it doesn't test a work that is found this way."]}, "run_times": ["structure search with the learned potential PET-MAD and D3 (182 atoms): 796 s on 16 vCPUs (AMD EPYC).", "r²SCAN+rVV10 potentials and edges of a bulk crystal in our DFT code, 2 runs (3 to 11 atoms): 9 to 20 s each on 16 vCPUs (AMD EPYC, Intel Xeon).", "HSE06 band edges of a bulk crystal in our DFT code, 2 runs (3 to 11 atoms): 11 to 12 s each on 16 vCPUs (AMD EPYC, Intel Xeon).", "r²SCAN+rVV10 relaxation of a slab in our DFT code, 5 runs (72 to 182 atoms): 44 to 1,119 s each on 16 vCPUs (Intel Xeon).", "r²SCAN+rVV10 single point of a slab in our DFT code, 5 runs (72 to 182 atoms): 29 to 486 s each on 16 vCPUs (Intel Xeon).", "r²SCAN+rVV10 single point of the table's slab in our DFT code (110 atoms): 96 s on 16 vCPUs (Intel Xeon).", "r²SCAN+rVV10 single point of a slab in our DFT code, 2 runs (182 atoms): 184 to 210 s each on 16 vCPUs (Intel Xeon).", "r²SCAN+rVV10 single point of a slab in our DFT code, 2 runs (72 to 110 atoms): 36 to 67 s each on 8 vCPUs (AMD EPYC, Intel Xeon).", "potentials and band edges of a bulk crystal in our DFT code, in r²SCAN+rVV10, 2 runs (3 to 11 atoms): 10 to 14 s each on 16 vCPUs (Intel Xeon).", "search of a film's placings with the learned potential PET-MAD and D3 (182 atoms): 72 s on 16 vCPUs (Intel Xeon).", "r²SCAN+rVV10 relaxation of a slab in our DFT code (182 atoms): 420 s on 32 vCPUs (Intel Xeon).", "HSE06 band edges of Ga₃PO₇, at listed points and over the zone, in our DFT code (11 atoms): 16 s on 16 vCPUs (AMD EPYC).", "HSE06 band edges of TiS₂, at listed points and over the zone, in our DFT code (3 atoms): 8 s on 16 vCPUs (AMD EPYC)."]}